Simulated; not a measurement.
{"formula": "In2GeS4", "space_group": "Pnma", "property": "Seebeck coefficient against doping and temperature", "of": {"carriers": "holes"}, "method": {"name": "Boltzmann equation at a constant relaxation time, on HSE06's bands with spin–orbit coupling, as our own script fitted them to its levels and r²SCAN's", "program": "The DFT code and BoltzTraP2 26.3.1", "known_error": "In our tests on 16 doped crystals with gaps under 1 eV in r²SCAN, it missed 66 measured coefficients by 20 μV/K in the median, and nine in ten by under 70. Our checks add no k-points between the lines that a note describes, so a value can occasionally be off by several times what they show, above all where many bands cross near an edge, as in a supercell."}, "notes": ["Each mass is that of one parabolic band with as many holes and the same conductivity or Seebeck coefficient.", "While one sign of carrier conducts, the coefficient depends on how the relaxation time changes with energy, and not on its length. The second set of values has scattering in proportion to the density of states, which in doped crystals missed measurements by more, nearly always falling short, and sometimes had the wrong sign.", "Doping only moves the Fermi level in the static crystal's bands, which is crude at 10²¹ per cm³. Phonon drag and polarons are left out, and whether the crystal can be so doped or so heated isn't calculated."], "caution": "Some of these results are doubtful; see the notes after them.", "values": {"net_doping_per_cm3": [1e+18, 1e+19, 1e+20, 1e+21], "seebeck_coefficient_microvolt_per_K": {"300 K": [497, 303, 142, 32], "600 K": [610, 412, 225, 52], "900 K": [655, 458, 263, 68]}, "seebeck_coefficient_with_scattering_by_density_of_states_microvolt_per_K": {"300 K": [423, 229, 70, 63], "600 K": [547, 352, 180, 79], "900 K": [618, 431, 247, 78]}, "seebeck_coefficient_by_axis_microvolt_per_K": {"a": {"300 K": [474, 279, 106, null], "600 K": [549, 351, 156, null], "900 K": [575, 385, 187, null]}, "b": {"300 K": [514, 321, 161, 35], "600 K": [631, 434, 244, 56], "900 K": [671, 474, 277, 70]}, "c": {"300 K": [459, 264, 87, null], "600 K": [532, 334, 138, null], "900 K": [564, 368, 169, null]}}, "conductivity_over_relaxation_time_1e18_per_ohm_m_s": {"300 K": [0.031, 0.31, 2.7, 20], "600 K": [0.026, 0.25, 2.4, 20], "900 K": [0.023, 0.23, 2.2, 19]}, "conductivity_over_relaxation_time_by_axis_1e18_per_ohm_m_s": {"a": {"300 K": [0.011, 0.11, 0.83, null], "600 K": [0.0064, 0.062, 0.52, null], "900 K": [0.0042, 0.041, 0.36, null]}, "b": {"300 K": [0.061, 0.61, 5.9, 59], "600 K": [0.059, 0.59, 5.8, 58], "900 K": [0.058, 0.58, 5.8, 56]}, "c": {"300 K": [0.022, 0.21, 1.5, null], "600 K": [0.011, 0.11, 0.87, null], "900 K": [0.0068, 0.067, 0.56, null]}}, "undoped_seebeck_coefficient_microvolt_per_K": {"600 K": -639, "900 K": -446}, "undoped_seebeck_coefficient_with_scattering_by_density_of_states_microvolt_per_K": {"600 K": -1065, "900 K": -719}, "undoped_seebeck_coefficient_by_axis_microvolt_per_K": {"a": {"600 K": -1048, "900 K": -768}, "b": {"600 K": -363, "900 K": -212}, "c": {"600 K": -784, "900 K": -634}}, "undoped_conductivity_over_relaxation_time_1e18_per_ohm_m_s": {"600 K": 1.3e-05, "900 K": 0.0016}, "undoped_conductivity_over_relaxation_time_by_axis_1e18_per_ohm_m_s": {"a": {"600 K": 1.1e-05, "900 K": 0.0014}, "b": {"600 K": 2.1e-05, "900 K": 0.0026}, "c": {"600 K": 7.7e-06, "900 K": 0.00088}}, "undoped_carriers_of_each_sign_per_cm3": {"600 K": 110000000000000.0, "900 K": 1.5e+16}, "fermi_level_below_the_valence_band_top_eV": {"300 K": [-0.08, -0.02, 0.06, 0.25], "600 K": [-0.23, -0.11, 0.02, 0.26], "900 K": [-0.4, -0.22, -0.04, 0.27]}, "conductivity_mass_in_electron_masses": {"300 K": [0.9, 0.91, 1.0, 1.4], "600 K": [1.1, 1.1, 1.2, 1.4], "900 K": [1.2, 1.2, 1.3, 1.5]}, "seebeck_mass_in_electron_masses": {"300 K": [1.0, 1.0, 1.2, 1.1], "600 K": [1.2, 1.2, 1.3, 0.88], "900 K": [1.2, 1.2, 1.2, 0.77]}, "highest_power_factor_over_relaxation_time_1e10_W_per_m_K2_s": {"300 K": 6.0, "600 K": 14, "900 K": 19}, "doping_at_that_power_factor_per_cm3": {"300 K": 3e+20, "600 K": 3e+20, "900 K": 3e+20}, "seebeck_coefficient_at_that_power_factor_microvolt_per_K": {"300 K": 97, "600 K": 155, "900 K": 175}, "with_a_coefficient_of_at_least_100_microvolt_per_K": {"highest_power_factor_over_relaxation_time_1e10_W_per_m_K2_s": {"300 K": 6.0}, "doping_at_that_power_factor_per_cm3": {"300 K": 2e+20}, "seebeck_coefficient_at_that_power_factor_microvolt_per_K": {"300 K": 101}}, "gap_of_these_bands_eV": 1.3}, "structure": {"cell": {"a": 12.707, "b": 3.891, "c": 12.839}, "sites": [["In", "4c", 0.0711, 0.25, 0.0955], ["In", "4c", 0.1247, 0.25, 0.6371], ["Ge", "4c", 0.3189, 0.25, 0.8662], ["S", "4c", 0.0889, 0.25, 0.4478], ["S", "4c", 0.265, 0.25, 0.1877], ["S", "4c", 0.3803, 0.25, 0.4741], ["S", "4c", 0.4673, 0.25, 0.7421]], "relaxed_in": "r²SCAN", "starting_structure": "a guess, made by putting other elements into another crystal's structure, and relaxing or resizing it with learned potentials"}, "ground_state": {"method": "r²SCAN", "program": "dft", "energy_above_hull_meV_per_atom": 43, "magnetic_order": "none"}, "notes_on_the_results": {"notes": ["The bands are r²SCAN's, corrected by a fit to HSE06's own levels at 34 k-points. Near the edges the fit misses a point that is left out of it by about 1 meV, on average.", "The bands have a gap of 1.30 eV, against a gap of 0.91 eV in r²SCAN with spin–orbit coupling.", "The sums count the calculated bands' states within 1.2 eV of the band edges, with BoltzTraP2's limit on the Fermi function's argument (fd._FD_XMAX) set to 60. For the second set, our script finds the mean squared velocity at each energy in bins of 0.005 meV, on up to eight randomly shifted k-meshes.", "BoltzTraP2 interpolated the bands from 337 k-points that symmetry leaves distinct, and misses further points near the edges by about 1 meV. The crystal's lattice planes lie up to 12.8 Å apart, so each k-point near a band edge was put on a line of 16 across the zone, at right angles to those planes. As a check, the sums were repeated with lines of half as many, and with a Fourier series that is smoother from one line to the next, each time with other random shifts. That changes the given tables of Seebeck coefficients and conductivities by 3% or less, with a coefficient's size taken as at least 86 μV/K and at most 500. Any that it changes by over 5%, or doesn't give, is null, as is an axis's coefficient wherever its conductivity is. So is any mass or power factor that rests on one, or itself changes by over 10%, or whose best doping isn't settled. The values along an axis are null wherever it conducts under 2% as well as the best, since the fit's errors of a few meV can exceed the bands' own dispersion along it.", "At 900 K and light doping, the undoped crystal's own electrons and holes shrink the second set's values. Those values then hang on the gap.", "The undoped values hang on the gap, and the coefficient above all on the assumption that electrons and holes have the same relaxation time. At 600 and 900 K they hold only for a perfect crystal, since a real one's defects can outnumber so few carriers. At 300 K so few carriers cross the gap that they aren't given.", "The values without an axis are for grains of all orientations side by side. It can conduct under 5% as well along a and along c as it does at best, so the coefficient there is of little use, and a few carriers of the other sign can set it.", "The highest power factor is sought among the dopings of 10¹⁷ to 10²¹ per cm³ that give the coefficient the carriers' own sign, and leave the Fermi level within 0.5 eV of the gap. At 300 K its coefficient is under 100 μV/K in size, so the carriers' own conduction of heat would leave a poor thermoelectric.", "The remaining notes are on the crystal's structure and ground state.", "At its size, the gap in r²SCAN is typically 20 to 40% too narrow, by our tests, and can be under half the real one."]}, "run_times": {"this_property": ["r²SCAN+SOC single point with band energies, 5 runs (28 atoms, 32 k-points): from 17 s (bands at 4 k-points) to 3.1 min (bands at 59 k-points) on 16 vCPUs, summing to 7.1 min.", "Gaussian-process model of a hybrid's correction to the bands, 3 runs: 1 to 2 s each on 4 vCPUs (AMD EPYC), summing to 4 s.", "HSE06+SOC single point with band energies, 5 runs (28 atoms, 6 k-points, bands at 6 k-points, light settings): 3.1 to 4.3 min each on 32 vCPUs (Intel Xeon), summing to 19 min.", "r²SCAN+SOC single point with band energies, 4 runs (28 atoms, 32 k-points): from 3.8 min (bands at 60 k-points) to 9.0 min (bands at 59 k-points) on 16 vCPUs (Intel Xeon), summing to 22 min.", "BoltzTraP2, band interpolation and Boltzmann transport, 3 runs (28 atoms, 11 bands): from 10 s (188 irreducible k-points) to 16 s (337 irreducible k-points) on 4 vCPUs (AMD EPYC), summing to 38 s.", "Together these used 18 vCPU-hours."]}}